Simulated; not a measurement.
{"property": "nucleation of a metal on a surface: a small cluster, flat against heaped", "metal": "Sn", "atoms": 6, "substrate": "bare RuO₂(110)", "series": ["Sn clusters on bare RuO₂(110), by the number of atoms", "Clusters of 6 atoms on bare RuO₂(110), by the metal", "Clusters of 6 Sn atoms, by the substrate"], "slab": "The slab was cut from the bulk crystal, with 3 trilayers. The lowest is held at the bulk's places. Its cell has 108 atoms. This slab's lowest state is magnetic in r²SCAN+rVV10, and more weakly so in RPBE, which wasn't checked against a measurement.", "method": "Plane-wave PAW DFT, with a dipole correction, a 3×3 k-mesh and 0.15 eV of Gaussian smearing, from which the energies are extrapolated to none. PBEsol (cutoff 510 eV) chose the structures. r²SCAN+rVV10 (570 eV) and RPBE (510 eV) relaxed those again wherever they give a value, with no wider search. All are on r²SCAN+rVV10's lattice. In the DFT code each final energy had a search for lower electronic states with collinear spins, which doesn't try every magnetic order. There is no spin–orbit, zero-point or thermal term, and no vibrations were calculated. The free atom is in each method's lowest state, which needn't be the real atom's.", "search": "The learned potentials PET-MAD-S v1.6.0 and PET-OMat-S v1.0.0 (with D3) and a third one relaxed 490 random, grown and altered starts, and any that split or came within 4.3 Å of its periodic image was dropped. PBEsol at 450 eV on a 2×2 k-mesh shifted off Γ began to relax 21 of their low structures, and went on with 8, of which 5 had the full settings. A potential also chose some of the relaxations' steps, but every structure here ends on DFT's own forces (at most 0.06 eV/Å, or 0.08 in the other relaxed methods).", "definitions": "A cluster is heaped if an atom sits on top of others, or stands over 1.2 Å above one and clearly further from the slab, so an upright one counts. Any other is called flat, and can be tilted, puckered or even three-dimensional. Either may be a saddle. One under which a bond of the slab has parted counts apart, as reacted. Reactions, alloying and defects weren't searched for. But for their difference, the energies are of the lower of flat and heaped, and a positive binding is a gain.", "known_errors": "This method missed our own marks against measurements. In r²SCAN+rVV10, dimers' binding on metals had a median error of 47% (0.09 eV; always guessing the measured median gives 34%), too strong in 6 of 14, with the right sign in 10 of 11 changes over 0.1 eV. Lone atoms' binding, nearly all on metals, had a median error of 26% (0.53 eV; always guessing the measured median gives 15%), too strong in 21 of 26, with the right sign in 48 of 62 changes over 0.1 eV. Whether the flat cluster of six is the lower gave the observed wetting in 50 of 59 pairs, and wrongly said 'wets' in 9 and 'does not wet' in 0, while guessing that metals alone are wetted gets 50. No nitride, silica or passivated face was among these. A search of twice the effort from another seed, on 25 random pairs of this sort, ended over 0.1 eV lower for 8 of 129 structures and as much higher for 1 (by at most 1.2 eV, or 11% of that one's binding against free atoms). It found 6 forms that the first hadn't, and missed 3. With a denser mesh (and a metal one layer thicker) or a wider sheet, the binding per atom of 12 clusters of four against free atoms moved by at most 0.09 eV (2%). Heaped less flat moved by at most 0.11 eV (10% of its mean size), but for one case whose new search missed the lowest heap, by 2.0 eV.", "doubts": ["Some of these results are doubtful; see the notes after them."], "note": "Its flat form's atoms differ in height by 1.0 Å, so that form isn't a level layer.", "energies_eV": {"heaped less flat, for the whole cluster (positive if flat is lower)": {"PBEsol": 0.93, "r²SCAN+rVV10": 1.06, "RPBE": 0.71}, "binding per atom, against lone adatoms": {"PBEsol": -0.07, "r²SCAN+rVV10": -0.3, "RPBE": -0.25}, "binding of the last atom, against a lone adatom": {"PBEsol": -0.35, "r²SCAN+rVV10": -0.55, "RPBE": -0.36}, "binding per atom, against free atoms": {"PBEsol": 3.99, "r²SCAN+rVV10": 3.94, "RPBE": 3.03}, "binding against two clusters, of 4 and 2 atoms": {"PBEsol": -0.33}, "binding against two clusters, of 3 and 3 atoms": {"PBEsol": -0.2, "r²SCAN+rVV10": -0.34, "RPBE": 0.03}}, "agreement_on_the_sign": {"heaped less flat, for the whole cluster (positive if flat is lower)": "all 3 methods agree", "binding per atom, against lone adatoms": "all 3 methods agree"}, "structures_in_PBEsol": {"surface_cell_ang": [[11.25, 0.0], [-4.16, 10.45]], "flat": {"shape": "three-dimensional", "raised_atoms": 0, "distances_between_neighbours_ang": [3.01, 3.01, 3.07, 3.07, 3.08, 3.08, 3.59, 3.59], "each_atom's_nearest_in_the_slab_ang": ["O 2.07", "O 2.11, O 2.27", "O 2.10", "O 2.11, O 2.27", "O 2.07", "O 2.05"], "heights_over_the_clean_slab's_highest_atom_but_H_ang": [1.59, 1.06, 1.29, 1.06, 1.59, 2.1], "largest_move_of_a_slab_atom_but_H_ang": 0.2, "bader_charge_e": 3.73, "atoms'_Hirshfeld_moments_muB": [0.0, 0.0, 0.0, 0.0, 0.0, 0.0], "moment_of_the_cell_muB": 0.0, "work_function_eV": 4.04, "binding_within_the_cluster_lifted_off_and_frozen_eV": 13.88, "binding_of_that_frozen_cluster_to_the_slab_eV": 10.06, "distance_to_its_periodic_image_ang": 5.2, "atoms_from_its_middle_ang": ["Sn 3.52 -0.24 0.14", "Sn 1.29 -2.30 -0.39", "Sn 0.85 1.26 -0.16", "Sn -2.61 0.35 -0.39", "Sn -1.52 3.18 0.14", "Sn -1.53 -2.26 0.65"], "nearest_slab_atoms_ang": ["O -1.77 -2.61 -1.35", "O 4.36 0.94 -1.34", "O -0.75 4.40 -1.34", "O 1.80 2.66 -1.40", "O 0.94 -4.15 -1.33", "O -4.20 -0.66 -1.33", "O -1.87 -0.04 -2.50", "O 0.65 -1.76 -2.50", "Ru 2.72 -1.61 -2.58", "Ru -2.50 1.93 -2.58", "Ru 0.10 0.14 -2.65", "O -0.52 2.02 -2.64", "O 2.07 0.27 -2.64", "Ru -0.44 -3.41 -2.63", "Ru -3.01 -1.68 -2.63", "O 3.29 -3.51 -2.57", "O -4.48 1.76 -2.57", "O -3.11 3.80 -2.59", "O 4.68 -1.48 -2.59"]}, "heaped": {"shape": "three-dimensional", "raised_atoms": 1, "distances_between_neighbours_ang": [2.89, 2.96, 2.97, 3.07, 3.13, 3.35, 3.57, 3.7], "each_atom's_nearest_in_the_slab_ang": ["O 2.21", "O 2.14, O 2.32", "O 2.20, O 2.22, O 2.24", "O 2.09", "O 3.47", "O 2.06"], "heights_over_the_clean_slab's_highest_atom_but_H_ang": [1.32, 1.1, 1.16, 1.33, 3.25, 1.2], "largest_move_of_a_slab_atom_but_H_ang": 0.3, "bader_charge_e": 3.59, "atoms'_Hirshfeld_moments_muB": [0.0, 0.0, 0.0, 0.0, 0.0, 0.0], "moment_of_the_cell_muB": 3.6, "work_function_eV": 4.17, "binding_within_the_cluster_lifted_off_and_frozen_eV": 12.1, "binding_of_that_frozen_cluster_to_the_slab_eV": 10.91, "distance_to_its_periodic_image_ang": 4.6, "atoms_from_its_middle_ang": ["Sn -1.52 1.53 -0.24", "Sn -3.10 -1.81 -0.46", "Sn 1.39 3.18 -0.40", "Sn 0.98 -0.36 -0.23", "Sn -1.26 -0.61 1.69", "Sn 3.51 -1.92 -0.36"], "nearest_slab_atoms_ang": ["O 2.62 -3.44 -1.43", "O 0.02 -1.70 -1.51", "O -2.65 0.05 -1.43", "O 3.39 3.43 -1.28", "O 1.02 5.08 -1.47", "O 1.14 2.71 -2.58", "O -2.35 -2.51 -2.55", "Ru 4.31 -0.91 -2.77", "Ru -0.89 2.57 -2.68", "Ru -4.39 -2.66 -2.72", "Ru 2.34 4.34 -2.75", "O 2.31 -1.09 -2.78", "Ru 1.72 0.79 -2.74", "O 4.93 -2.83 -2.69", "O -0.25 0.71 -2.80", "O -2.87 2.45 -2.76", "Ru -1.29 -0.86 -2.78", "O -5.02 -0.77 -2.66", "Ru 1.25 -2.68 -2.74"]}}, "lone_adatom": {"binding_against_the_free_atom_eV": {"PBEsol": 4.06, "r²SCAN+rVV10": 4.24, "RPBE": 3.29}, "in_PBEsol": {"each_atom's_nearest_in_the_slab_ang": ["O 2.13, O 2.13, O 2.36"], "heights_over_the_clean_slab's_highest_atom_but_H_ang": [1.19], "largest_move_of_a_slab_atom_but_H_ang": 0.19, "bader_charge_e": 1.24, "atoms'_Hirshfeld_moments_muB": [0.0], "moment_of_the_cell_muB": 5.5, "work_function_eV": 4.67}}, "free_atom's_unpaired_electrons": {"PBEsol": 2.0, "r²SCAN+rVV10": 2.0, "RPBE": 2.0}, "clean_slab_in_PBEsol": {"work_function_eV": 5.39}, "other_runs": "Those of the lone adatom, the clean slab and the other references are in this pair's record of two atoms, and each smaller cluster's in its own.", "notes_on_the_results": {"doubts": ["With 6 Sn a learned potential gave a lower structure that came too near its periodic image, such as an endless chain, so a larger cell may hold a lower and longer shape.", "The program questioned the state or energy of the free atom in PBEsol (fractionally_occupied_shell).", "The clean slab is magnetic in PBEsol, r²SCAN+rVV10 and RPBE, which may be an artefact, and the energies there include whatever of that magnetism the metal quenches."]}, "run_times": ["relaxations with a learned potential, and not DFT, 5 runs (114 atoms): 1 to 43 s each on one shared H100.", "search for a cluster's structures on the learned potential PET-MAD-S v1.6.0 (114 atoms): 845 s on 8 vCPUs (AMD EPYC).", "search for a cluster's structures on the learned potential PET-OMat-S v1.0.0 (114 atoms): 472 s on 8 vCPUs (Intel Xeon).", "PBEsol points of a first look at a cluster, in the DFT code, 9 runs (114 atoms): 13 to 22 s each on one H100.", "PBEsol points of a first look at a cluster (first steps chosen on PET-MAD-S v1.6.0, corrected to them), in the DFT code, 6 runs (114 atoms): 22 to 35 s each on one H100.", "PBEsol points of a first look at a cluster (first steps chosen on PET-OMat-S v1.0.0, corrected to them), in the DFT code, 6 runs (114 atoms): 21 to 30 s each on one H100.", "PBEsol points that relax a cluster, in the DFT code, 2 runs (114 atoms): 21 to 27 s each on one H100.", "PBEsol points that relax a cluster (first steps chosen on PET-MAD-S v1.6.0, corrected to them), in the DFT code (114 atoms): 29 s on one H100.", "PBEsol points that relax a cluster (first steps chosen on PET-OMat-S v1.0.0, corrected to them), in the DFT code, 2 runs (114 atoms): 22 to 53 s each on one H100.", "PBEsol points that relax a cluster, with the search for lower states (first steps chosen on PET-OMat-S v1.0.0, corrected to them), in the DFT code (114 atoms): 143 s on one H100.", "PBEsol points that relax a cluster, with the search for lower states, in the DFT code, 2 runs (114 atoms): 71 to 86 s each on one H100.", "PBEsol points that relax a cluster, with the search for lower states (first steps chosen on PET-MAD-S v1.6.0, corrected to them), in the DFT code, 2 runs (114 atoms): 65 to 86 s each on one H100.", "r²SCAN+rVV10 points that relax a cluster, with the search for lower states (first steps chosen on PET-MAD-S v1.6.0, corrected to them), in the DFT code (114 atoms): 65 s on one H100.", "RPBE points that relax a cluster, with the search for lower states (first steps chosen on PET-MAD-S v1.6.0, corrected to them), in the DFT code (114 atoms): 64 s on one H100.", "PBEsol single points of a cluster lifted off its slab, with the search for lower states, in the DFT code, 2 runs (6 atoms): 9 to 10 s each on one H100.", "r²SCAN+rVV10 points that relax a cluster, with the search for lower states, in the DFT code (114 atoms): 96 s on one H100.", "RPBE points that relax a cluster, with the search for lower states, in the DFT code (114 atoms): 70 s on one H100."]}